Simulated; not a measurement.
{"formula": "Rb2LiGdI6", "space_group": "Fm-3m", "property": "band gap", "method": {"name": "HSE06, without phonons or spin–orbit coupling, but for the values that name the coupling", "program": "dft", "known_error": "In our tests on 150 semiconductors to which it gave 1 to 4 eV, HSE06 missed the measured gap by 0.3 eV on average, and was up to about 1 eV too narrow in ionic ones."}, "notes": ["That is with the moments along c, and is only an estimate, since a magnet's band edges may be other states in the two methods.", "The remaining notes are on the crystal's structure and ground state.", "r²SCAN+rVV10 can choose the wrong magnetic order, or give one to a crystal that really has none."], "caution": "The crystal's structure or ground state is in some doubt; see the notes after the results.", "values": {"band_gap_eV": 3.77, "gap_type": "direct", "valence_top_at": "Γ", "conduction_bottom_at": "Γ", "least_direct_gap_eV": 3.77, "band_gap_with_spin_orbit_eV": 3.41}, "structure": {"cell": {"a": 11.841}, "sites": [["Rb", "8c", 0.25, 0.25, 0.25], ["Li", "4a", 0, 0, 0], ["Gd", "4b", 0.5, 0.5, 0.5], ["I", "24e", 0.2457, 0, 0]], "relaxed_in": "r²SCAN+rVV10", "starting_structure": "a guess, made by putting other elements into a known structure and scaling its cell"}, "ground_state": {"method": "r²SCAN+rVV10", "program": "dft", "energy_above_hull_meV_per_atom": 41, "band_gap_eV": 2.52, "band_gap_with_spin_orbit_eV": 2.16, "magnetic_order": "ferromagnetic", "kind_of_order_is_decided_in_this_method": false}, "notes_on_the_results": {"notes": ["Both edges belong to the majority spin.", "The gap with spin–orbit coupling is HSE06's, less the 0.36 eV that the coupling takes from the gap in r²SCAN+rVV10 on this structure.", "The remaining notes are on the crystal's structure and ground state.", "The magnetic order is undecided, since the lowest states are too close to rank with confidence. The spins lie 8.4 Å or more apart and hardly couple, so they would be paramagnetic at all but the lowest temperatures."]}, "run_times": {"this_property": ["HSE06 single point with band energies (10 atoms, 16 k-points, bands at 2 k-points, spin-polarised): 35 s on 16 vCPUs (Intel Xeon)."]}}